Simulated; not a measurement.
{"material": "P6₃/mmc Zr(0001) on Fd-3m Ag₂MoO₄(111)", "family": "metals on semiconductors and insulators", "design": {"substrate": "Ag2MoO4", "film": "Zr", "fit": 1}, "method": "One abrupt interface between two stoichiometric slabs in vacuum, at 0 K, with the film strained to the substrate. Each crystal was relaxed beforehand in r²SCAN+rVV10 in VASP. The learned potential PET-MAD ranked its faces and endings, and with D3 chose the arrangement, and but for a ferromagnet set the film's thinning and inner displacements and each slab's far face, which DFT holds as they are. r²SCAN+rVV10 in our DFT code (PAW, 480 eV, dipole correction) relaxed up to 6 Å on each side of the interface, and the same atoms of each slab alone, for up to three pairs of endings. The values are those of the pair with the highest work of separation less what its two cuts cost in the potential. Band edges are those of the unstrained bulk crystals in HSE06, plus any spin–orbit shift from r²SCAN in VASP, lined up by the atoms' potentials in each slab's middle, and followed to the interface along any field there.", "check_against_measurements": {"summary": "The barriers were compared with published measurements on 249 pairs, whatever face was measured and with a pair's two barriers related by its measured gap, and were 0.45 eV off for electrons and 0.53 for holes (root mean square), with the largest misses on wide gaps. Their differences between two substrates under one metal beat predicting none, though for electrons only narrowly without the gaps of over 5 eV, but those between two metals on one substrate didn't: they were 0.44 eV off against 0.38, though 70% of those measured at 0.2 eV or more had the right sign. The works were compared with those of 62 pairs, mostly from liquid drops on ceramics or glass and then raised by 28% (the median by which the solid metals' calculated surface energies exceed their liquids' measured surface tensions), and were 0.76 J/m² too high on average, most of all on nitrides, SiC and diamond, and their differences were worse than predicting none (1.04 against 0.54 J/m²). The dipole is unchecked. Where two metals' barriers were calculated to differ by 0.65 eV or more, the measured difference was typically a third of that, so a ranking of metals is the calculation's, and may not hold in real contacts. The 25 electron barriers that were calculated at 0.6 eV or less, with 1.5 eV or more for holes, were 0.5 eV too low on average. About a fifth of the library was added after this comparison: most of its magnets, ordered alloys and semimetals, every crystal of over 24 atoms, and those with Pr, Nd or a noble gas. Eleven electron barriers with those metals, seven of them Cr's, were then 0.77 eV off, or 0.43 without Cr on BN, which was 2.2 eV too low. Three more were stopped unfinished.", "properties": {"electron barrier": {"bar": "missed, with an error in a change of substrate of 0.63 eV, against a bar of 0.40 and 1.31 for predicting no change", "least_change_taken_as_resolved": "0.65 eV"}, "hole barrier": {"bar": "missed, with an error in a change of substrate of 0.80 eV, against a bar of 0.40 and 1.71 for predicting no change", "least_change_taken_as_resolved": "0.8 eV"}}, "failed": {"a barrier's change between two metals on one substrate": "an error of 0.44 eV, against a bar of 0.40 and 0.38 for predicting no change", "work of separation": "an error in a change of 1.04 J/m², against a bar of 0.45 and 0.54 for predicting no change"}}, "warnings": ["Ag₂MoO₄'s bare levels, and so the dipole, are those of its partly filled plane, and may be far from a real surface's.", "Nothing tests whether the two crystals would react, or whether this interface could be grown. Other faces, endings or oxygen contents can give very different values."], "caution": "Some of these results are doubtful; see the notes after them.", "substrate": {"formula": "Ag2MoO4", "space_group": "Fd-3m", "lattice_lengths_A": [9.24, 9.24, 9.24], "face": "(111)", "cells_in_the_ending": 2, "outer_planes_before_relaxing": "O₂, Ag at 1.1 Å, Mo₂ at 1.8 Å, O₆ at 2.4 Å", "hse06_gap_eV": 3.5, "spin_orbit_coupling_included": true, "bare_ionisation_energy_eV": 8.15, "bare_electron_affinity_eV": 4.65}, "film": {"formula": "Zr", "space_group": "P6_3/mmc", "lattice_lengths_A": [3.236, 3.236, 5.14], "face": "(0001)", "cells_in_the_ending": 1, "outer_planes_before_relaxing": "Zr, Zr at 2.6 Å", "bare_work_function_eV": 4.37}, "fit": "8 cells of Zr(0001) on 2 of Ag₂MoO₄(111), with [11-20] along [1-10], in 73.9 Å² and 152 atoms; the film is strained by +0.9% and +0.9% in the plane and −0.5% along its normal", "values": {"electron_barrier_eV": 1.34, "hole_barrier_eV": 2.15, "work_of_separation_J_per_m2": 4.97, "shortest_distance_across_A": 2.0, "interface_dipole_eV": -1.62}, "standard_errors": {}, "definitions": {"electron_barrier_eV": "The substrate's conduction edge less the Fermi level.", "hole_barrier_eV": "The Fermi level less the substrate's valence edge.", "work_of_separation_J_per_m2": "The energy to part the interface into two relaxed slabs, with the film still strained.", "shortest_distance_across_A": "The shortest distance between an atom of the substrate and one of the film.", "interface_dipole_eV": "How far joining raises the film's levels against the substrate's, from where a common vacuum level puts them."}, "search": ["the learned potential PET-MAD, with D3's dispersion, relaxed 32 placings of 2 pairs of endings, and has a work of separation of 4.49 J/m² for this one", "Ag₂MoO₄(111) is made neutral by a partly filled outer plane, and ends, before relaxing and in 2 cells of its face, in O₂, Ag at 1.1 Å, Mo₂ at 1.8 Å, O₆ at 2.4 Å", "Zr ends, before relaxing and in one cell of its face, in Zr, Zr at 2.6 Å"], "other_endings": ["in the same DFT with Ag₂MoO₄ ending in Ag₃, O₈ at 1.4 Å, Mo₂ at 2.0 Å, Ag₂ at 2.7 Å, which ranks 1.19 J/m² behind: electron barrier 1.70 eV, hole barrier 1.79 eV, dipole −0.56 eV and work of separation 3.77 J/m²"], "bonding": "shortest distance across 2.00 Å (Zr–O, the film's atom first); contacts within 1.17 times their covalent radii and 0.7 Å of both atoms' shortest: Zr–O 29.8 per nm² at 2.00–2.24 Å, Zr–Mo 1.4 per nm² at 2.50 Å", "structure": {"cell_A": [[-3.267, 5.658, 0.0], [-9.8, -5.658, 0.0], [0.0, 0.0, 48.0]], "symbols": "O O Ag Mo Mo O O O O O O Ag Ag Ag Ag Ag Ag O O O O O O O O Mo Mo Ag Ag Mo Mo O O O O O O O O Ag Ag Ag Ag Ag Ag O O O O O O O O Mo Mo Ag Ag Mo Mo O O O O O O O O Ag Ag Ag Ag Ag Ag O O O O O O O O Mo Mo Ag Ag Mo Mo O O O O O O O O Ag Ag Ag Ag Ag Ag O O O O O O Mo Mo Ag O O Zr Zr Zr Zr Zr Zr Zr Zr Zr Zr Zr Zr Zr Zr Zr Zr Zr Zr Zr Zr Zr Zr Zr Zr Zr Zr Zr Zr Zr Zr Zr Zr Zr Zr Zr Zr Zr Zr Zr Zr", "substrate_atoms": 112, "positions_from_the_learned_potential_A": [[-6.54, -3.77, 7.33], [-3.11, 1.98, 7.28], [-3.26, -1.87, 8.59], [-9.79, 1.89, 9.02], [-3.2, 1.93, 8.98], [-7.97, -2.91, 9.64], [-8.27, 2.76, 9.6], [-9.79, 0.21, 9.64], [-4.71, 2.79, 9.53], [-1.78, 2.74, 9.68], [-3.24, 0.2, 9.53], [-5.04, -0.87, 10.89], [-1.47, -0.84, 10.88], [-6.54, 1.73, 10.89], [-11.51, -0.86, 10.76], [-8.09, -0.89, 10.74], [-9.76, -3.88, 10.75], [-8.36, 1.03, 12.26], [-8.01, -4.62, 12.27], [-6.55, -2.1, 12.26], [-1.79, 1.06, 12.26], [-4.69, 1.07, 12.22], [-3.24, 3.58, 12.27], [-3.26, -1.88, 12.39], [-9.8, -1.89, 12.4], [-9.82, 1.87, 12.84], [-3.24, 1.9, 12.84], [-13.06, 0.01, 13.57], [-6.55, -0.01, 13.54], [-3.27, -1.89, 14.16], [-9.8, -1.89, 14.16], [-6.53, -3.77, 14.61], [-3.27, 1.89, 14.61], [-4.72, -1.05, 14.76], [-1.81, -1.05, 14.76], [-6.53, 2.09, 14.76], [-11.25, -1.05, 14.76], [-8.35, -1.05, 14.76], [-9.8, -3.57, 14.76], [-1.63, 0.94, 16.16], [-8.17, -4.72, 16.16], [-3.27, 3.77, 16.16], [-8.17, 0.94, 16.16], [-4.9, 0.94, 16.16], [-6.53, -1.89, 16.16], [-5.08, 2.93, 17.57], [-4.72, -2.73, 17.57], [-3.27, -0.21, 17.57], [-8.35, -2.73, 17.57], [-11.25, -2.73, 17.57], [-9.8, -0.21, 17.57], [-0.0, 0.0, 17.72], [-6.53, 0.0, 17.72], [-3.27, -1.89, 18.16], [-9.8, -1.89, 18.16], [-6.53, -3.77, 18.83], [-3.27, 1.89, 18.83], [-0.0, 0.0, 19.5], [-6.53, 0.0, 19.5], [-3.27, -1.89, 19.95], [-9.8, -1.89, 19.95], [-1.45, 0.84, 20.09], [-8.35, -4.82, 20.09], [-3.27, 3.98, 20.09], [-7.99, 0.84, 20.09], [-5.08, 0.84, 20.09], [-6.53, -1.68, 20.09], [-8.17, -2.83, 21.5], [-8.17, 2.83, 21.5], [-9.8, 0.0, 21.5], [-4.9, 2.83, 21.5], [-1.63, 2.83, 21.5], [-3.27, 0.0, 21.5], [-11.61, -0.84, 22.91], [-1.45, -0.84, 22.91], [-9.8, -3.98, 22.91], [-5.08, -0.84, 22.91], [-7.99, -0.84, 22.91], [-6.53, 1.68, 22.91], [-6.53, -3.77, 23.05], [-3.27, 1.89, 23.05], [-0.0, 0.0, 23.5], [-6.53, 0.0, 23.5], [-3.33, -1.9, 23.99], [-9.76, -1.94, 24.12], [-9.74, 1.78, 24.81], [-3.53, 1.76, 24.84], [-9.73, -5.59, 25.28], [-6.64, -0.03, 25.26], [-7.92, -3.0, 25.41], [-8.25, 2.55, 25.33], [-9.8, 0.07, 25.33], [-5.09, 2.46, 25.15], [-2.53, 2.49, 26.27], [-3.56, 0.05, 25.22], [-5.3, -0.96, 26.72], [-4.36, 5.0, 27.04], [-6.57, 2.8, 27.15], [-11.29, -0.95, 26.8], [-8.15, -1.39, 26.97], [-9.92, -3.53, 26.67], [-6.72, 0.05, 29.53], [-10.39, -0.15, 28.83], [-9.29, 2.17, 27.93], [-11.43, -2.78, 29.29], [-4.84, 1.46, 27.9], [-12.88, -0.01, 29.82], [-8.52, 0.65, 28.7], [-3.39, 2.62, 28.19], [-3.29, -0.46, 28.41], [-7.95, -2.88, 29.74], [-4.76, 3.15, 29.7], [-9.68, -2.08, 40.72], [-9.69, -3.97, 38.3], [-9.68, -2.1, 35.71], [-9.77, -4.03, 33.1], [-9.63, -1.81, 29.87], [-1.52, 0.75, 40.72], [-4.79, 4.51, 38.3], [-1.52, 0.73, 35.71], [-4.75, 4.57, 33.28], [-1.51, 1.0, 30.17], [-11.32, 0.75, 40.72], [-11.32, -1.15, 38.3], [-11.32, 0.73, 35.71], [-11.07, -1.1, 33.07], [-11.12, 0.93, 30.46], [-3.15, 3.57, 40.72], [-3.15, 1.68, 38.3], [-3.15, 3.56, 35.71], [-3.13, 1.45, 32.98], [-3.07, 3.8, 30.74], [-4.78, 0.75, 40.72], [-4.79, -1.15, 38.3], [-4.78, 0.73, 35.71], [-5.03, -1.12, 33.0], [-4.93, 1.07, 30.05], [-6.42, -2.08, 40.72], [-9.69, 1.68, 38.3], [-6.42, -2.1, 35.71], [-9.73, 1.72, 33.33], [-6.17, -2.0, 29.25], [-6.42, 3.57, 40.72], [-6.42, 1.68, 38.3], [-6.42, 3.56, 35.71], [-6.24, 1.81, 33.24], [-6.41, 3.78, 30.78], [-8.05, 0.75, 40.72], [-8.05, -1.15, 38.3], [-8.05, 0.73, 35.71], [-8.07, -1.4, 33.16], [-7.87, 0.89, 31.15]], "relaxed_positions_A": [[-6.54, -3.77, 7.33], [-3.11, 1.98, 7.28], [-3.26, -1.87, 8.59], [-9.79, 1.89, 9.02], [-3.2, 1.93, 8.98], [-7.97, -2.91, 9.64], [-8.27, 2.76, 9.6], [-9.79, 0.21, 9.64], [-4.71, 2.79, 9.53], [-1.78, 2.74, 9.68], [-3.24, 0.2, 9.53], [-5.04, -0.87, 10.89], [-1.47, -0.84, 10.88], [-6.54, 1.73, 10.89], [-11.51, -0.86, 10.76], [-8.09, -0.89, 10.74], [-9.76, -3.88, 10.75], [-8.36, 1.03, 12.26], [-8.01, -4.62, 12.27], [-6.55, -2.1, 12.26], [-1.79, 1.06, 12.26], [-4.69, 1.07, 12.22], [-3.24, 3.58, 12.27], [-3.26, -1.88, 12.39], [-9.8, -1.89, 12.4], [-9.82, 1.87, 12.84], [-3.24, 1.9, 12.84], [-13.06, 0.01, 13.57], [-6.55, -0.01, 13.54], [-3.27, -1.89, 14.16], [-9.8, -1.89, 14.16], [-6.53, -3.77, 14.61], [-3.27, 1.89, 14.61], [-4.72, -1.05, 14.76], [-1.81, -1.05, 14.76], [-6.53, 2.09, 14.76], [-11.25, -1.05, 14.76], [-8.35, -1.05, 14.76], [-9.8, -3.57, 14.76], [-1.63, 0.94, 16.16], [-8.17, -4.72, 16.16], [-3.27, 3.77, 16.16], [-8.17, 0.94, 16.16], [-4.9, 0.94, 16.16], [-6.53, -1.89, 16.16], [-5.08, 2.93, 17.57], [-4.72, -2.73, 17.57], [-3.27, -0.21, 17.57], [-8.35, -2.73, 17.57], [-11.25, -2.73, 17.57], [-9.8, -0.21, 17.57], [0.0, 0.0, 17.72], [-6.53, 0.0, 17.72], [-3.27, -1.89, 18.16], [-9.8, -1.89, 18.16], [-6.53, -3.77, 18.83], [-3.27, 1.89, 18.83], [0.0, 0.0, 19.5], [-6.53, 0.0, 19.5], [-3.27, -1.89, 19.95], [-9.8, -1.89, 19.95], [-1.45, 0.84, 20.09], [-8.35, -4.82, 20.09], [-3.27, 3.98, 20.09], [-7.99, 0.84, 20.09], [-5.08, 0.84, 20.09], [-6.53, -1.68, 20.09], [-8.17, -2.83, 21.5], [-8.17, 2.83, 21.5], [-9.8, 0.0, 21.5], [-4.9, 2.83, 21.5], [-1.63, 2.83, 21.5], [-3.27, 0.0, 21.5], [-11.61, -0.84, 22.91], [-1.45, -0.84, 22.91], [-9.8, -3.98, 22.91], [-5.08, -0.84, 22.91], [-7.99, -0.84, 22.91], [-6.53, 1.68, 22.91], [-6.53, -3.77, 23.05], [-3.27, 1.89, 23.05], [0.0, 0.0, 23.5], [-6.53, 0.0, 23.5], [-3.34, -1.91, 24.13], [-9.78, -2.0, 24.14], [-9.81, 1.8, 24.82], [-3.49, 1.81, 24.83], [-9.8, -5.68, 25.25], [-6.56, -0.07, 25.27], [-8.0, -3.04, 25.49], [-8.37, 2.59, 25.43], [-9.75, 0.09, 25.28], [-5.06, 2.45, 25.17], [-2.35, 2.64, 26.05], [-3.45, 0.12, 25.3], [-5.04, -1.01, 26.72], [-3.47, 5.5, 27.55], [-6.56, 2.85, 27.74], [-10.73, -1.21, 26.8], [-7.84, -1.06, 26.9], [-8.98, -3.35, 27.72], [-6.35, 0.34, 29.4], [-10.27, 0.05, 28.86], [-9.66, 2.36, 28.54], [-11.38, -2.32, 29.35], [-4.54, 1.76, 27.76], [-12.53, 0.68, 30.86], [-8.37, 0.86, 28.68], [-3.01, 2.78, 27.97], [-2.83, -0.14, 27.97], [-7.53, -2.03, 30.62], [-4.26, 3.29, 29.64], [-9.34, -2.89, 40.61], [-9.35, -4.78, 38.2], [-9.35, -2.9, 35.6], [-9.33, -4.73, 32.98], [-9.41, -1.45, 29.94], [-1.18, -0.06, 40.61], [-4.45, 3.71, 38.2], [-1.18, -0.07, 35.6], [-4.51, 3.68, 33.21], [-1.19, 1.44, 29.98], [-10.98, -0.06, 40.61], [-10.98, -1.95, 38.2], [-10.98, -0.07, 35.6], [-10.9, -2.02, 33.1], [-10.74, 1.52, 30.25], [-2.81, 2.77, 40.61], [-2.81, 0.88, 38.2], [-2.81, 2.76, 35.6], [-2.76, 0.86, 32.85], [-2.84, 4.34, 30.66], [-4.44, -0.06, 40.61], [-4.45, -1.95, 38.2], [-4.45, -0.07, 35.6], [-4.48, -1.86, 32.98], [-4.5, 1.27, 29.93], [-6.08, -2.89, 40.61], [-9.35, 0.88, 38.2], [-6.08, -2.9, 35.6], [-9.42, 0.78, 33.19], [-5.76, -1.65, 29.47], [-6.08, 2.77, 40.61], [-6.08, 0.88, 38.2], [-6.08, 2.76, 35.6], [-6.02, 0.94, 33.24], [-5.99, 4.16, 30.51], [-7.71, -0.06, 40.61], [-7.71, -1.95, 38.2], [-7.71, -0.07, 35.6], [-7.59, -1.94, 32.75], [-7.45, 1.31, 30.96]], "largest_force_eV_per_A": 0.047}, "notes_on_the_results": {"known_limit": "The crystals have begun to react or mix, which the values include, where atoms have lost at least half of their shortest bonds to their own crystal and are bonded to the other: 1 Ag of Ag₂MoO₄ (from O to Zr) and 2 O of Ag₂MoO₄ (from Mo to Zr). Against measurements of liquid metals on crystals with a gap, this method's works of separation did worse than predicting no change. They are those of ideal, clean faces, and can be many times the measured ones, above all on diamond, SiC and nitrides. Where a line on other endings gives only their values, their warnings weren't printed. Such an ending may have a field, charge in its bands, next to no gap or rearranged atoms, as about half of those in a test of junctions did. Our DFT code often warns that a k-mesh, which is shifted off Γ, lacks the crystal's symmetry. For 107 bulk crystals with that warning, the HSE06 gaps were within 0.1 eV of VASP's. Its effect on the slabs is untested.", "warnings": ["The interface has rearranged, moving an atom of Ag in Ag₂MoO₄ by 4.0 Å and an atom of Zr in Zr by 1.6 Å. The work includes that, and another search could end elsewhere."]}, "run_times": ["structure search with the learned potential PET-MAD and D3 (152 atoms): 497 s on 16 vCPUs (AMD EPYC).", "r²SCAN+rVV10 potentials and edges of a bulk crystal in our DFT code (14 atoms): 8 s on 16 vCPUs (Intel Xeon).", "HSE06 band edges of a bulk crystal in our DFT code (14 atoms): 13 s on 16 vCPUs (AMD EPYC).", "r²SCAN+rVV10 relaxation of a slab in our DFT code, 6 runs (112 to 152 atoms): 171 to 3,904 s each on 16 vCPUs (AMD EPYC, Intel Xeon).", "r²SCAN+rVV10 single point of a slab in our DFT code, 2 runs (152 atoms): 369 to 569 s each on 60 vCPUs (AMD EPYC).", "r²SCAN+rVV10 single point of a slab in our DFT code, 2 runs (112 atoms): 188 to 189 s each on 16 vCPUs (AMD EPYC).", "r²SCAN+rVV10 relaxation of a slab in our DFT code (40 atoms): 66 s on 16 vCPUs (AMD EPYC).", "r²SCAN+rVV10 single point of a slab in our DFT code (40 atoms): 120 s on 16 vCPUs (Intel Xeon)."]}